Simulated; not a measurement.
{"property": "binding of a point defect to a dislocation", "host": "W", "host_structure": "bcc", "dislocation": "1/2⟨111⟩ screw dislocation", "burgers_vector": "1/2⟨111⟩, 2.73 Å long", "line": "⟨111⟩", "defect": "interstitial Cl", "series": ["Interstitials at the 1/2⟨111⟩ screw dislocation in W, by defect", "Interstitial Cl at the dislocations of W, by dislocation", "Interstitial Cl at the 1/2⟨111⟩ screw dislocation in bcc elements, by host"], "definition": "The defect's energy in the perfect crystal less that at its best place found at the core, each over the same cell without it, so that a positive value means attraction. The defect is defined by the atoms added and removed, and may take any shape.", "cell": "A periodic cell of 693 atoms, 8.2 Å long along the line, has two straight dislocations of opposite sign. Each lies 24 Å from the nearest other, and the cell was strained to cancel its mean normal stresses across the line, which leaves shear stresses of up to 0.2 GPa. One dislocation takes the defect.", "method": "Plane-wave PAW DFT in our DFT code, at 0 K, with no vibrations or spin–orbit coupling. Every run has a cutoff of 330 eV (the middle of its fade, and below the program's default for many elements), with our DFT code's larger frozen core for W, and Gaussian smearing of 0.25 eV. PBEsol relaxed the structures, at its own lattice. The values in r²SCAN and RPBE are single points on those, scaled to each one's own volume. Each supercell's energy follows our DFT code's search for lower electronic states, magnetic ones included. The reference is a perfect supercell of 216 atoms with the same length along the line. Forces are under 0.02 eV/Å, with the atoms over 11 Å across the line from the defect held, on a 1×1×2 k-mesh that is shifted by a quarter step. Half-shifted meshes of 2×2×8 and 3×3×8 in the two cells, run from the same moments with no new search, change PBEsol's binding by -0.14 eV, which is added to each method's value. They also decide between places within 0.08 eV.", "search": "At the core the learned potential PET-MAD made 80 relaxations, from unlike hollows and other places and from random leaps. DFT relaxed 1 structures: the lowest of those. The perfect crystal was searched likewise, with 1 in DFT.", "known_errors": "This kind of calculation narrowly missed its check against measurements. r²SCAN gave 9 of 13 bindings within a factor of 1.5 (median error 18%), while H in Al, N in Fe, O in Ta and Ag in Al were 36 to 70% too weak. Differences between like cases had 13 of 16 signs right, but a median error of 53%, where 50% was allowed. That covers only the hosts Al, Fe, Ni, Cu, Ag, Ta and W. In a test with embedded-atom potentials, this cell bound a vacancy 0% more strongly in W and 6% more strongly in Fe than a cell over twice as wide. In 5 DFT repeats, a line at least half as long again changed the binding by 0.015 eV (3%) on average. In 11 random cases, a search twice as wide and from another seed changed none by over 0.03 eV (3%). On nine bindings in Al, Cu, Mo and W, eight of them in smaller cells, r²SCAN in VASP differed by 0.012 eV (2%) on average, and by at most 0.035 eV (9%). On 27 in Al, Nb and Ta it differed by 0.029 eV (4%) on average, and most for Fe, whose moments differed too: by 0.12 eV (14%) in Ta, and by 0.23 eV in Nb, where our DFT code found no binding. In 58 tests of r²SCAN, PBEsol and RPBE on small cells, these settings gave forces within 0.5% of those at 600 eV with the default cores.", "binding_energy_eV": {"PBEsol": 4.12, "r²SCAN": 4.14, "RPBE": 3.79}, "agreement": "All find attraction. They span 0.35 eV, or 9% of their mean size.", "structures_in_PBEsol": {"about": "Of the main states. Atoms are given in Å from the guest, with z along the line, and at the core y normal to {110}. The crystal's nearest neighbours are 2.73 Å apart. An interstitial's clean site is the six nearest atoms of the clean cell. A Löwdin charge depends on its basis, and suits only a comparison of the two places.", "clean_core": {"atoms_unlike_the_crystal's_by_common_neighbour_analysis_in_2.73_ang_of_line": {"other": 3}}, "at_the_core": {"ang_from_the_core's_middle": 1.4, "clean_site's_Voronoi_volume_percent_over_the_crystal's": 2.8, "nearest_atoms": "6 W at 2.25–2.29 Å", "host_atoms_that_moved_over_0.3_bonds": 0, "Lowdin_charge_e": 0.61, "moment_added_to_the_cell_muB": 0.0, "atoms": ["Cl 0.00 0.00 0.00", "W -0.01 -1.75 -1.41", "W -1.52 0.87 1.42", "W 1.47 0.89 1.47", "W 1.49 0.82 -1.51", "W -1.45 0.85 -1.54", "W 0.02 -1.67 1.56", "W 0.01 3.04 -0.05", "W 2.63 -1.51 0.03", "W -2.63 -1.52 0.01", "W -0.01 3.04 2.68", "W 3.94 0.76 -0.57", "W 1.32 -3.79 0.62", "W 2.63 3.04 0.55", "W -2.63 3.03 -0.61", "W 2.63 -1.53 -2.70", "W -1.32 -3.81 -0.53", "W -3.96 0.77 0.54", "W -2.63 -1.51 -2.72", "W -2.62 -1.52 2.74"]}, "in_the_perfect_crystal": {"nearest_atoms": "4 W at 2.13–2.19 Å", "host_atoms_that_moved_over_0.3_bonds": 0, "Lowdin_charge_e": 0.62, "moment_added_to_the_cell_muB": 0.0, "atoms": ["Cl 0.00 0.00 0.00", "W -1.64 1.27 -0.49", "W 1.63 1.19 0.73", "W 0.01 -1.58 -1.46", "W 0.08 -1.50 1.60", "W 1.31 0.96 -2.16", "W -1.26 0.97 2.36", "W -2.57 -1.29 0.52", "W 2.63 -1.30 -0.34", "W 0.04 3.24 -1.27", "W -1.28 0.96 -3.15", "W 0.01 3.23 1.47", "W -2.59 -1.27 -2.21", "W 1.34 0.96 3.35", "W 2.65 -1.28 2.40", "W -1.29 -3.58 -0.35", "W 1.34 -3.57 0.54"]}}, "run_times": ["PBEsol relaxation of the host alone in the dipole's cell, with a search for lower electronic states, in our DFT code (693 atoms): 180 s on one H200.", "a search of a defect's sites and shapes, with the learned potential PET-MAD, 2 runs (216 to 693 atoms): 247 to 390 s each on 16 vCPUs (Intel Xeon).", "PBEsol relaxation of the defect in the dipole's cell, with a search for lower electronic states, in our DFT code (694 atoms): 169 s on one H100.", "PBEsol single point of the host alone in the dipole's cell, on a finer mesh, in our DFT code (693 atoms): 131 s on one H100.", "PBEsol single point of the defect in the dipole's cell, on a finer mesh, in our DFT code (694 atoms): 142 s on one H100.", "r²SCAN single point of the defect in the dipole's cell, with a search for lower electronic states, in our DFT code (694 atoms): 254 s on one H100.", "r²SCAN single point of the host alone in the dipole's cell, with a search for lower electronic states, in our DFT code (693 atoms): 254 s on one H200.", "RPBE single point of the defect in the dipole's cell, with a search for lower electronic states, in our DFT code (694 atoms): 139 s on one H100.", "RPBE single point of the host alone in the dipole's cell, with a search for lower electronic states, in our DFT code (693 atoms): 140 s on one H200.", "PBEsol relaxation of the host alone in the perfect supercell, with a search for lower electronic states, in our DFT code (216 atoms): 1,036 s on 8 vCPUs (AMD EPYC).", "PBEsol relaxation of the defect in the perfect supercell, with a search for lower electronic states, in our DFT code (217 atoms): 22 s on one H100.", "PBEsol single point of the host alone in the perfect supercell, on a finer mesh, in our DFT code (216 atoms): 25 s on one H200.", "PBEsol single point of the defect in the perfect supercell, on a finer mesh, in our DFT code (217 atoms): 26 s on one H100.", "r²SCAN single point of the defect in the perfect supercell, with a search for lower electronic states, in our DFT code (217 atoms): 50 s on one H100.", "r²SCAN single point of the host alone in the perfect supercell, with a search for lower electronic states, in our DFT code (216 atoms): 1,299 s on 8 vCPUs (AMD EPYC).", "RPBE single point of the defect in the perfect supercell, with a search for lower electronic states, in our DFT code (217 atoms): 20 s on one H100.", "RPBE single point of the host alone in the perfect supercell, with a search for lower electronic states, in our DFT code (216 atoms): 767 s on 8 vCPUs (AMD EPYC)."]}